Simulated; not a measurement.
{"series": "N replaced by 3 Cl (1/6 for each (1×1) cell), on bare (10-10) faces of the class: nitride", "what_changes": "the material, and with it the slab's cell and thickness", "about": "These values are gathered from the members' own records, and the series may have further members that aren't given here. A pair of members is compared in the methods that have both. The methods disagree on it if two put it in opposite orders, each by more than any stated margin, and it's otherwise too close to tell if one is within that margin. Signs are counted likewise. A percentage is null where the mean size is within the margin. Agreement between methods doesn't show that they're right.", "quantities": [{"quantity": "the mean energy of N(surface) + 3 HCl(g) → 3 Cl(surface) + NH₃(g), in eV", "methods_and_checks": ["r²SCAN+rVV10, on the lowest structures that a search on learned potentials and DFT's relaxations found. A mean or a change counts from the starting surface. RPBE, rev-vdW-DF2 and HSE06 are single points on the r²SCAN+rVV10 structures and lattice, and of those only rev-vdW-DF2 has dispersion. The cell keeps the untreated lattice, so a modified layer can be strained. Energies have no zero-point, thermal or spin–orbit terms, and none is a barrier. These values haven't been checked against measurements."], "members": [{"member": "bare AlN(10-10), at 1.1 per nm²", "note": "The added atoms lie on the surface, and break none of its back bonds. New bonds among the surface's own atoms: 1 Al–N.", "r²SCAN+rVV10": -5.47, "RPBE": -4.29, "rev-vdW-DF2": -4.99, "HSE06": -5.01}, {"member": "bare GaN(10-10), at 1.0 per nm²", "note": "Back bonds broken in the cell, besides those of the atoms that were exchanged: 0. Added atoms that lie beneath a neighbour: 0. Atoms other than H, N, O, S and halogens that lie over 1.2 Å from the starting places that they best match: 1 Ga (up to 1.3 Å). New bonds among the surface's own atoms: 1 Ga–N.", "r²SCAN+rVV10": -4.65, "RPBE": -3.48, "rev-vdW-DF2": -4.16, "HSE06": -4.21}], "agreement": {"margin": 0.03, "all methods": {"on_each_member's_sign": {"agree": 2, "disagree": 0}, "on_each_pair's_order": {"agree": 1, "disagree": 0}}, "RPBE against r²SCAN+rVV10": {"on_each_member's_sign": {"agree": 2, "disagree": 0}, "on_each_pair's_order": {"agree": 1, "disagree": 0}, "mean_difference": 1.18, "mean_absolute_difference_as_percent_of_the_mean_size": 23.2, "mean_absolute_difference_in_changes_between_members_as_percent_of_their_mean_size": 1.2}, "rev-vdW-DF2 against r²SCAN+rVV10": {"on_each_member's_sign": {"agree": 2, "disagree": 0}, "on_each_pair's_order": {"agree": 1, "disagree": 0}, "mean_difference": 0.485, "mean_absolute_difference_as_percent_of_the_mean_size": 9.6, "mean_absolute_difference_in_changes_between_members_as_percent_of_their_mean_size": 1.2}, "HSE06 against r²SCAN+rVV10": {"on_each_member's_sign": {"agree": 2, "disagree": 0}, "on_each_pair's_order": {"agree": 1, "disagree": 0}, "mean_difference": 0.45, "mean_absolute_difference_as_percent_of_the_mean_size": 8.9, "mean_absolute_difference_in_changes_between_members_as_percent_of_their_mean_size": 2.4}}}, {"quantity": "the rise of the vacuum level over the slab's inside, in eV", "methods_and_checks": [{"for": ["bare AlN(10-10), at 1.1 per nm²"], "about": "r²SCAN+rVV10, on the lowest structures that a search on learned potentials and DFT's relaxations found. A mean or a change counts from the starting surface. RPBE, rev-vdW-DF2 and HSE06 are single points on the r²SCAN+rVV10 structures and lattice, and of those only rev-vdW-DF2 has dispersion. The cell keeps the untreated lattice, so a modified layer can be strained. Energies have no zero-point, thermal or spin–orbit terms, and none is a barrier. These values haven't been checked against measurements."}, {"for": ["bare GaN(10-10), at 1.0 per nm²"], "about": "r²SCAN+rVV10, on the lowest structures that a search on learned potentials and DFT's relaxations found. A mean or a change counts from the starting surface. RPBE, rev-vdW-DF2 and HSE06 are single points on the r²SCAN+rVV10 structures and lattice, and of those only rev-vdW-DF2 has dispersion. The cell keeps the untreated lattice, so a modified layer can be strained. Energies have no zero-point, thermal or spin–orbit terms, and none is a barrier. These values haven't been checked against measurements. A rebuilt layer's shift of levels depends on the structure that its search ended in, which all the methods share. In 76 such layers a second search moved it by a mean 22% (0.24 eV) in r²SCAN+rVV10, and by up to 2 eV, with a change of sign. It moved 78 plain overlayers' shifts by a mean 4%, and seven of those by 0.05 to 0.5 eV."}], "members": [{"member": "bare AlN(10-10), at 1.1 per nm²", "r²SCAN+rVV10": 1.39, "RPBE": 1.38, "rev-vdW-DF2": 1.31, "HSE06": 1.47}, {"member": "bare GaN(10-10), at 1.0 per nm²", "r²SCAN+rVV10": 1.19, "RPBE": 1.2, "rev-vdW-DF2": 1.12, "HSE06": 1.29}], "agreement": {"margin": 0.03, "all methods": {"on_each_member's_sign": {"agree": 2, "disagree": 0}, "on_each_pair's_order": {"agree": 1, "disagree": 0}}, "RPBE against r²SCAN+rVV10": {"on_each_member's_sign": {"agree": 2, "disagree": 0}, "on_each_pair's_order": {"agree": 1, "disagree": 0}, "mean_difference": 0.0, "mean_absolute_difference_as_percent_of_the_mean_size": 0.8, "mean_absolute_difference_in_changes_between_members_as_percent_of_their_mean_size": 10.0}, "rev-vdW-DF2 against r²SCAN+rVV10": {"on_each_member's_sign": {"agree": 2, "disagree": 0}, "on_each_pair's_order": {"agree": 1, "disagree": 0}, "mean_difference": -0.075, "mean_absolute_difference_as_percent_of_the_mean_size": 5.8, "mean_absolute_difference_in_changes_between_members_as_percent_of_their_mean_size": 5.0}, "HSE06 against r²SCAN+rVV10": {"on_each_member's_sign": {"agree": 2, "disagree": 0}, "on_each_pair's_order": {"agree": 1, "disagree": 0}, "mean_difference": 0.09, "mean_absolute_difference_as_percent_of_the_mean_size": 7.0, "mean_absolute_difference_in_changes_between_members_as_percent_of_their_mean_size": 10.0}}}]}